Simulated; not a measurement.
{"formula": "La3Bi5O12", "space_group": "I-43m", "property": "infrared spectrum", "method": {"name": "r²SCAN, from the harmonic vibrations at Γ and the Born charges", "program": "dft", "known_error": "In our tests of r²SCAN on 200 measured infrared and Raman lines of 41 crystals, half of the frequencies were within 1.6% and nine in ten within 7%, soft ones worst, but no intensity was compared with a measurement."}, "notes": ["By symmetry, the optical modes are 6A1 + 9E, seen in Raman spectra alone; 17T2, seen in both Raman and infrared spectra; and 3A2 + 13T1, seen in neither.", "Only a few kinds of bond are examined in naming a mode's motion, so it may also stretch others.", "The lines are at their harmonic, transverse frequencies. Stability away from Γ wasn't calculated. Intensities are areas, averaged over directions and for a mole of the formula as it's written. A relative one has the largest as 100, and is null where symmetry forbids the line. Only the main shares of the kinetic energy are given.", "The values leave out spin–orbit coupling.", "The remaining notes are on the crystal's structure and ground state.", "With spin–orbit coupling a gap in r²SCAN is usually too narrow, so it needn't be nearer the real one than the gap without."], "caution": "The crystal's structure or ground state is in some doubt; see the notes after the results.", "structure": {"cell": {"a": 11.355}, "sites": [["La", "12d", 0.25, 0.5, 0], ["Bi", "8c", 0.2446, 0.2446, 0.2446], ["Bi", "12e", 0.2786, 0, 0], ["O", "24g", 0.1032, 0.1032, 0.3884], ["O", "24g", 0.1359, 0.1359, 0.6621]], "relaxed_in": "r²SCAN", "starting_structure": "a guess, made by putting other elements into another crystal's structure, and relaxing or resizing it with learned potentials"}, "values": {"infrared_active_lines": 17, "strongest_line_cm-1": 368, "its_intensity_km_per_mol": 5604, "total_intensity_km_per_mol": 18440, "highest_polar_longitudinal_frequency_cm-1": 631, "lines": [{"frequency_cm-1": 53, "symmetry": "T1", "relative_intensity": null, "raman_active": false, "kinetic_energy": "Bi 76%, La 20%"}, {"frequency_cm-1": 60, "symmetry": "T2", "relative_intensity": 2, "raman_active": true, "kinetic_energy": "Bi 76%", "motion": "bends Bi₁₀O₂₄ groups"}, {"frequency_cm-1": 74, "symmetry": "T2", "relative_intensity": 1, "raman_active": true, "kinetic_energy": "Bi 73%, La 19%", "motion": "bends Bi₁₀O₂₄ groups"}, {"frequency_cm-1": 76, "symmetry": "T1", "relative_intensity": null, "raman_active": false, "kinetic_energy": "Bi 73%, La 20%", "motion": "bends Bi₁₀O₂₄ groups"}, {"frequency_cm-1": 83, "symmetry": "T1", "relative_intensity": null, "raman_active": false, "kinetic_energy": "La 71%, Bi 17%"}, {"frequency_cm-1": 86, "symmetry": "E", "relative_intensity": null, "raman_active": true, "kinetic_energy": "Bi 77%, La 15%", "motion": "bends Bi₁₀O₂₄ groups"}, {"frequency_cm-1": 90, "symmetry": "T2", "relative_intensity": 2, "raman_active": true, "kinetic_energy": "Bi 81%", "motion": "bends Bi₁₀O₂₄ groups"}, {"frequency_cm-1": 91, "symmetry": "E", "relative_intensity": null, "raman_active": true, "kinetic_energy": "Bi 81%, O 17%", "motion": "bends Bi₁₀O₂₄ groups"}, {"frequency_cm-1": 96, "symmetry": "A2", "relative_intensity": null, "raman_active": false, "kinetic_energy": "La 93%"}, {"frequency_cm-1": 108, "symmetry": "A1", "relative_intensity": null, "raman_active": true, "kinetic_energy": "Bi 95%", "motion": "bends Bi₁₀O₂₄ groups"}, {"frequency_cm-1": 108, "symmetry": "T1", "relative_intensity": null, "raman_active": false, "kinetic_energy": "Bi 68%, O 21%", "motion": "bends Bi₁₀O₂₄ groups"}, {"frequency_cm-1": 115, "symmetry": "T2", "relative_intensity": 0, "raman_active": true, "kinetic_energy": "Bi 69%, La 28%", "motion": "bends Bi₁₀O₂₄ groups"}, {"frequency_cm-1": 116, "symmetry": "T1", "relative_intensity": null, "raman_active": false, "kinetic_energy": "La 53%, Bi 33%"}, {"frequency_cm-1": 117, "symmetry": "A1", "relative_intensity": null, "raman_active": true, "kinetic_energy": "Bi 95%", "motion": "bends Bi₁₀O₂₄ groups"}, {"frequency_cm-1": 128, "symmetry": "T2", "relative_intensity": 14, "raman_active": true, "kinetic_energy": "O 36%, Bi 33%, La 31%"}, {"frequency_cm-1": 143, "symmetry": "T2", "relative_intensity": 15, "raman_active": true, "kinetic_energy": "La 68%, Bi 23%"}, {"frequency_cm-1": 168, "symmetry": "T2", "relative_intensity": 0, "raman_active": true, "kinetic_energy": "La 56%, Bi 30%"}, {"frequency_cm-1": 178, "symmetry": "E", "relative_intensity": null, "raman_active": true, "kinetic_energy": "La 48%, O 28%, Bi 24%"}, {"frequency_cm-1": 197, "symmetry": "T1", "relative_intensity": null, "raman_active": false, "kinetic_energy": "O 87%", "motion": "bends Bi₁₀O₂₄ groups"}, {"frequency_cm-1": 210, "symmetry": "E", "relative_intensity": null, "raman_active": true, "kinetic_energy": "O 63%, La 31%", "motion": "bends Bi₁₀O₂₄ groups"}, {"frequency_cm-1": 212, "symmetry": "T2", "relative_intensity": 51, "raman_active": true, "kinetic_energy": "O 63%, La 28%", "motion": "bends Bi₁₀O₂₄ groups"}, {"frequency_cm-1": 213, "symmetry": "T1", "relative_intensity": null, "raman_active": false, "kinetic_energy": "O 83%", "motion": "bends Bi₁₀O₂₄ groups"}, {"frequency_cm-1": 218, "symmetry": "A2", "relative_intensity": null, "raman_active": false, "kinetic_energy": "O 96%", "motion": "bends Bi₁₀O₂₄ groups"}, {"frequency_cm-1": 220, "symmetry": "T2", "relative_intensity": 0, "raman_active": true, "kinetic_energy": "O 85%", "motion": "bends Bi₁₀O₂₄ groups"}, {"frequency_cm-1": 231, "symmetry": "T1", "relative_intensity": null, "raman_active": false, "kinetic_energy": "O 88%", "motion": "stretches Bi–O"}, {"frequency_cm-1": 243, "symmetry": "E", "relative_intensity": null, "raman_active": true, "kinetic_energy": "O 100%", "motion": "bends Bi₁₀O₂₄ groups"}, {"frequency_cm-1": 258, "symmetry": "A1", "relative_intensity": null, "raman_active": true, "kinetic_energy": "O 99%", "motion": "bends Bi₁₀O₂₄ groups"}, {"frequency_cm-1": 262, "symmetry": "T2", "relative_intensity": 20, "raman_active": true, "kinetic_energy": "O 85%", "motion": "bends Bi₁₀O₂₄ groups"}, {"frequency_cm-1": 269, "symmetry": "T1", "relative_intensity": null, "raman_active": false, "kinetic_energy": "O 96%", "motion": "bends Bi₁₀O₂₄ groups"}, {"frequency_cm-1": 278, "symmetry": "T2", "relative_intensity": 8, "raman_active": true, "kinetic_energy": "O 94%", "motion": "stretches La–O"}, {"frequency_cm-1": 310, "symmetry": "E", "relative_intensity": null, "raman_active": true, "kinetic_energy": "O 94%", "motion": "stretches Bi–O"}, {"frequency_cm-1": 325, "symmetry": "T2", "relative_intensity": 19, "raman_active": true, "kinetic_energy": "O 94%", "motion": "stretches Bi–O"}, {"frequency_cm-1": 340, "symmetry": "A1", "relative_intensity": null, "raman_active": true, "kinetic_energy": "O 98%", "motion": "stretches Bi–O"}, {"frequency_cm-1": 368, "symmetry": "T2", "relative_intensity": 100, "raman_active": true, "kinetic_energy": "O 95%", "motion": "bends Bi₁₀O₂₄ groups"}, {"frequency_cm-1": 387, "symmetry": "T1", "relative_intensity": null, "raman_active": false, "kinetic_energy": "O 98%", "motion": "bends Bi₁₀O₂₄ groups"}, {"frequency_cm-1": 397, "symmetry": "A2", "relative_intensity": null, "raman_active": false, "kinetic_energy": "O 97%", "motion": "bends Bi₁₀O₂₄ groups"}, {"frequency_cm-1": 405, "symmetry": "T1", "relative_intensity": null, "raman_active": false, "kinetic_energy": "O 99%", "motion": "bends Bi₁₀O₂₄ groups"}, {"frequency_cm-1": 465, "symmetry": "E", "relative_intensity": null, "raman_active": true, "kinetic_energy": "O 99%", "motion": "bends Bi₁₀O₂₄ groups"}, {"frequency_cm-1": 485, "symmetry": "T2", "relative_intensity": 40, "raman_active": true, "kinetic_energy": "O 97%", "motion": "stretches Bi–O"}, {"frequency_cm-1": 493, "symmetry": "T1", "relative_intensity": null, "raman_active": false, "kinetic_energy": "O 97%", "motion": "stretches Bi–O antisymmetrically"}, {"frequency_cm-1": 504, "symmetry": "T2", "relative_intensity": 47, "raman_active": true, "kinetic_energy": "O 95%", "motion": "stretches Bi–O antisymmetrically"}, {"frequency_cm-1": 520, "symmetry": "E", "relative_intensity": null, "raman_active": true, "kinetic_energy": "O 97%", "motion": "stretches La–O"}, {"frequency_cm-1": 557, "symmetry": "A1", "relative_intensity": null, "raman_active": true, "kinetic_energy": "O 97%", "motion": "stretches Bi–O"}, {"frequency_cm-1": 569, "symmetry": "T1", "relative_intensity": null, "raman_active": false, "kinetic_energy": "O 95%", "motion": "stretches Bi–O antisymmetrically"}, {"frequency_cm-1": 571, "symmetry": "T2", "relative_intensity": 0, "raman_active": true, "kinetic_energy": "O 96%", "motion": "stretches Bi–O"}, {"frequency_cm-1": 600, "symmetry": "E", "relative_intensity": null, "raman_active": true, "kinetic_energy": "O 96%", "motion": "stretches Bi–O"}, {"frequency_cm-1": 617, "symmetry": "T2", "relative_intensity": 8, "raman_active": true, "kinetic_energy": "O 96%", "motion": "stretches Bi–O"}, {"frequency_cm-1": 622, "symmetry": "A1", "relative_intensity": null, "raman_active": true, "kinetic_energy": "O 96%", "motion": "stretches Bi–O"}]}, "ground_state": {"method": "r²SCAN", "program": "dft", "energy_above_hull_meV_per_atom": 0, "magnetic_order": "none"}, "notes_on_the_results": {"notes": ["The Born charges, as means over directions and each element's atoms, are 4.19 for La, 3.64 for Bi and −2.56 for O. A line's dipole needn't follow from the mean Born charges, since their principal values run from 1.91 to 4.89 for Bi and from −4.08 to −1.67 for O. A flat surface's strongest phonon polariton, at which the permittivity is −1, lies at 559 cm⁻¹, and most of its motion is that of lines of higher frequency than the one at 368 cm⁻¹.", "The remaining notes are on the crystal's structure and ground state.", "The ground state's band edges weren't searched for again with spin–orbit coupling, so its gap with that may be too wide.", "Without spin–orbit coupling, a wide gap in r²SCAN of an oxide of Bi is typically within about 10% of the measured edge of absorption."]}, "run_times": {"this_property": ["r²SCAN DFPT Γ-point phonons, permittivity and Born charges with their ground state (40 atoms, 3×3×3 k-mesh, further k-points of its own for the field's response): 2.4 min on 16 vCPUs (AMD EPYC)."]}}